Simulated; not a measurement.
{"material": "P-4m2 AlInAs₂(001) [zincblende (100)] on Fd-3m ZnFe₂O₄(100)", "family": "junctions of semiconductors and insulators", "design": {"substrate": "ZnFe2O4", "film": "AlInAs2", "fit": 1}, "method": "One abrupt interface between two stoichiometric slabs in vacuum, at 0 K, with the film strained to the substrate. Indices are on the axes of each space group's standard setting. Each crystal was relaxed beforehand in r²SCAN+rVV10 in VASP. The learned potential PET-MAD ranked its faces and endings, and with D3 chose the arrangement, and but for magnetic metals and some other magnets set the film's thinning and inner displacements and each slab's far face, which DFT holds as they are. r²SCAN+rVV10 in our DFT code (PAW, 480 eV, dipole correction) relaxed up to 6 Å on each side of the interface, and the same atoms of each slab alone, for up to three pairs of endings. The values are those of the pair with the highest work of separation less the cost of its two cuts, which is the potential's less what the bare slabs gain in DFT. Band edges are those of the unstrained bulk crystals in HSE06, plus any spin–orbit shift from r²SCAN in VASP, lined up by the atoms' potentials in each slab's middle, and followed to the interface along any field there.", "check_against_measurements": {"summary": "The valence offsets were compared with published measurements on 103 pairs, whatever face was measured, and the conduction offsets on 40, many of them derived from measured gaps. They were 0.91 and 0.93 eV off (root mean square). Half of the valence offsets were within 0.38 eV, but 19 missed by over 1 eV, and the worst by 3.9 eV. Sorted afterwards, those with a face that is said to be made neutral by a partly filled plane, or with a warning of a field, did no better than predicting no change, and those with a gap of over 6 eV were about 1.2 eV off. The work and the dipole are unchecked. About a fifth of the library was added after this comparison: most of its magnets, ordered alloys and semimetals, every crystal of over 24 atoms, and those with Pr, Nd or a noble gas.", "properties": {"valence offset": {"bar": "missed, with a mean error in a change of 0.92 eV, against a bar of 0.35 and 1.76 for predicting no change", "least_change_taken_as_resolved": "0.95 eV"}, "conduction offset": {"bar": "missed, with a mean error in a change of 0.70 eV, against a bar of 0.35 and 1.42 for predicting no change", "least_change_taken_as_resolved": "0.95 eV"}}}, "warnings": ["HSE06 can miss a magnet's gap by over 1 eV. It makes those of iron(III)'s and chromium(III)'s oxides too wide, and those of manganese(II)'s compounds too narrow.", "Under this face, AlInAs₂'s ordered cell has planes with unlike shares of In and Al, where a random alloy's are alike. So its bare levels and the values belong to this ordering and ending, and needn't be the alloy's.", "AlInAs₂ is a small ordered cell, which stands for a crystal whose mixed atoms are usually disordered. Its gap and band edges may differ from a random one's by a few tenths of an eV.", "Nothing tests how far the two crystals would react in time, or whether this interface could be grown. Other faces, endings or oxygen contents can give very different values."], "caution": "Some of these results are doubtful; see the notes after them.", "substrate": {"formula": "ZnFe2O4", "space_group": "Fd-3m", "lattice_lengths_A": [8.375, 8.375, 8.446], "face": "(100)", "cells_in_the_ending": 1, "outer_planes_before_relaxing": "FeO₂, Zn at 1.1 Å, Fe₂O₄ at 2.2 Å (the cut goes through a plane of Fe₂O₄, and leaves it partly filled, with FeO₂)", "on_the_relaxed_bare_face": "each element's outermost atom lies at a depth of 0.0 Å for O, 0.4 Å for Fe and 1.5 Å for Zn", "space_group_note": "The group is that without the spins. The cell was relaxed in a magnetic order of lower symmetry.", "hse06_gap_eV": 2.89, "r2scan_rvv10_gap_without_spin_orbit_coupling_eV": 0.92, "spin_orbit_coupling_included": false, "bare_ionisation_energy_eV": 7.86, "bare_electron_affinity_eV": 4.97}, "film": {"formula": "AlInAs2", "space_group": "P-4m2", "lattice_lengths_A": [4.14, 4.14, 5.898], "face": "(001)", "cells_in_the_ending": 2, "outer_planes_before_relaxing": "In, As₂ at 1.6 Å, Al₂ at 2.9 Å", "on_the_relaxed_bare_face": "each element's outermost atom lies at a depth of 0.0 Å for In, 0.3 Å for As and 1.7 Å for Al", "note": "The lattice lengths are the unstrained crystal's, and the bare levels the strained film's.", "hse06_gap_eV": 1.4, "r2scan_rvv10_gap_without_spin_orbit_coupling_eV": 1.22, "spin_orbit_coupling_included": true, "bare_ionisation_energy_eV": 5.02, "bare_electron_affinity_eV": 3.62}, "fit": "2 cells of AlInAs₂(001) on 1 of ZnFe₂O₄(100), with [110] along [011], in 35.4 Å² and 109 atoms; the film is strained by +2.0% and +1.1% in the plane and −1.8% along its normal", "values": {"valence_offset_eV": 1.95, "conduction_offset_eV": 0.47, "work_of_separation_J_per_m2": 1.63, "shortest_distance_across_A": 2.19, "interface_dipole_eV": -0.89, "alignment": "staggered (type II), with the lower conduction edge in ZnFe₂O₄ and the higher valence edge in AlInAs₂"}, "standard_errors": {"valence_offset_eV": 0.2, "conduction_offset_eV": 0.2, "interface_dipole_eV": 0.2}, "definitions": {"valence_offset_eV": "The film's valence edge less the substrate's.", "conduction_offset_eV": "The film's conduction edge less the substrate's.", "work_of_separation_J_per_m2": "The energy to part the interface into two relaxed slabs, with the film still strained.", "shortest_distance_across_A": "The shortest distance between an atom of the substrate and one of the film.", "interface_dipole_eV": "How far joining raises the film's levels against the substrate's, from where a common vacuum level puts them.", "standard_errors": "Rough allowances for tied endings, a field in a slab, charge in r²SCAN's bands or a semimetal's gap on the k-mesh. They aren't statistical, and leave out the method's own error."}, "search": ["the learned potential PET-MAD, with D3's dispersion, relaxed 32 placings of 2 pairs of endings, and has a work of separation of 1.42 J/m² for this one", "ZnFe₂O₄ ends, before relaxing and in one cell of its face, in FeO₂, Zn at 1.1 Å, Fe₂O₄ at 2.2 Å (the cut goes through a plane of Fe₂O₄, and leaves it partly filled, with FeO₂)", "AlInAs₂(001) is made neutral by a partly filled outer plane, and ends, before relaxing and in 2 cells of its face, in In, As₂ at 1.6 Å, Al₂ at 2.9 Å", "AlInAs₂'s indices are on its ordered cell's axes, and its (001) is the (100) face of its parent zincblende", "the potential has no spin, and was given Ga in place of Fe"], "other_endings": ["in the same DFT with ZnFe₂O₄ ending in another arrangement of the same planes, which ranks 0.29 J/m² behind: valence offset +1.90 eV, conduction offset +0.42 eV, dipole −1.90 eV and work of separation 1.25 J/m², with a bare ionisation energy of 8.82 eV for ZnFe₂O₄ and In–O nearest across (its joined cell's furthest atom, of In, moved 0.77 Å; less sure, for charge in r²SCAN's own bands, states deep in a bare slab's gap and a rearranged bare slab)"], "bonding": "shortest distance across 2.19 Å (In–O, the film's atom first); contacts within 1.17 times their covalent radii and 0.7 Å of both atoms' shortest: In–O 5.7 per nm² at 2.19–2.43 Å, As–Fe 5.7 per nm² at 2.50–2.51 Å", "magnetism": ["bulk ZnFe₂O₄ is antiferromagnetic, with 4.1 µB on Fe, which came lowest from 2 collinear starts in VASP's r²SCAN before it was relaxed, by 27 meV for each magnetic atom; longer and non-collinear orders weren't tried, and the real crystal's may differ", "in our DFT code's spheres, which differ from VASP's, its magnetic atoms nearest the interface have 3.5 µB on Fe, against 3.4 µB on Fe at the bare face; inside the slab they have 3.9 µB on Fe", "ZnFe₂O₄'s cells are counted as magnetic ones, and its slab's moments needn't cancel", "ZnFe₂O₄'s edges leave out spin–orbit coupling", "with spins started as in the bulk, the joined cell has 0.0 µB, and its parts 0.0"], "moments_of_the_structures_atoms_bohr_magnetons": [0.25, 3.31, 0.41, 0.01, -0.04, 0.14, 3.79, -3.62, -0.12, 0.09, 0.0, -0.17, 0.07, 3.83, -3.84, -0.1, 0.12, -0.0, -0.11, 0.11, 3.86, -3.86, -0.11, 0.11, 0.0, -0.11, 0.11, 3.89, -3.89, -0.11, 0.11, -0.0, -0.11, 0.11, 3.89, -3.89, -0.11, 0.11, 0.0, -0.11, 0.11, 3.89, -3.89, -0.11, 0.11, -0.0, -0.11, 0.11, 3.89, -3.89, -0.11, 0.11, -0.0, -0.11, 0.11, 3.89, -3.89, -0.12, 0.11, 0.0, -0.11, 0.11, 3.85, -3.83, -0.06, 0.16, 0.0, -0.07, 0.11, 3.63, -3.72, -0.06, 0.07, -0.01, -0.31, -3.5, -0.23, -0.0, 0.0, 0.0, -0.0, -0.0, 0.0, 0.0, -0.0, -0.0, 0.0, 0.0, -0.0, -0.0, 0.0, 0.0, -0.0, -0.0, -0.0, -0.0, -0.0, -0.0, -0.0, -0.0, -0.01, -0.0, -0.01, -0.01, -0.01, -0.01, -0.07, -0.08, -0.02], "structure": {"cell_A": [[5.947, 0.0, 0.0], [0.05, 5.947, 0.0], [0.0, 0.0, 60.48]], "symbols": "O Fe O Zn O O Fe Fe O O Zn O O Fe Fe O O Zn O O Fe Fe O O Zn O O Fe Fe O O Zn O O Fe Fe O O Zn O O Fe Fe O O Zn O O Fe Fe O O Zn O O Fe Fe O O Zn O O Fe Fe O O Zn O O Fe Fe O O Zn O Fe O In As As Al Al As As In In As As Al Al As As In In As As Al Al As As In In As As Al Al As As In", "substrate_atoms": 77, "positions_from_the_learned_potential_A": [[2.83, 0.41, 7.66], [1.44, 1.31, 8.13], [0.04, 2.35, 8.04], [3.92, 0.04, 9.13], [1.47, 4.22, 9.97], [1.56, 1.57, 10.06], [5.91, 2.98, 9.84], [2.87, 3.0, 10.26], [4.35, 1.67, 10.16], [4.39, 4.32, 10.03], [1.52, 5.82, 11.1], [3.14, 3.01, 12.13], [5.79, 2.98, 11.95], [4.52, 4.46, 12.11], [4.48, 1.5, 12.11], [5.84, 5.94, 12.18], [3.18, 5.94, 12.19], [1.43, 2.97, 13.13], [4.47, 1.36, 14.07], [4.5, 4.58, 14.07], [3.02, 5.95, 14.16], [0.05, 5.95, 14.16], [1.53, 4.58, 14.24], [1.49, 1.36, 14.24], [4.49, 2.97, 15.21], [0.12, 0.0, 16.17], [2.9, 5.94, 16.17], [1.5, 1.49, 16.25], [1.52, 4.46, 16.25], [2.88, 2.97, 16.34], [0.15, 2.98, 16.34], [4.51, 5.95, 17.3], [1.52, 4.34, 18.26], [1.5, 1.61, 18.26], [0.03, 2.97, 18.35], [3.0, 2.97, 18.35], [4.48, 1.61, 18.43], [4.49, 4.34, 18.43], [1.54, 5.95, 19.39], [3.12, 2.98, 20.36], [5.85, 2.97, 20.36], [4.5, 4.46, 20.44], [4.47, 1.49, 20.44], [5.87, 5.94, 20.52], [3.1, 0.0, 20.52], [1.51, 2.97, 21.49], [4.47, 1.36, 22.45], [4.5, 4.58, 22.45], [3.02, 5.95, 22.53], [0.05, 5.95, 22.53], [1.53, 4.58, 22.62], [1.49, 1.36, 22.62], [4.49, 2.97, 23.58], [0.12, 0.0, 24.54], [2.9, 5.94, 24.54], [1.5, 1.49, 24.63], [1.52, 4.46, 24.63], [2.88, 2.97, 24.71], [0.15, 2.98, 24.71], [4.45, 0.06, 25.63], [1.53, 4.31, 26.62], [1.51, 1.64, 26.62], [5.95, 2.96, 26.64], [3.01, 2.96, 26.67], [4.48, 1.65, 26.83], [4.48, 4.32, 26.67], [1.56, 0.02, 27.74], [3.17, 3.08, 28.76], [5.77, 3.07, 28.58], [4.48, 4.59, 28.55], [4.47, 1.48, 28.87], [5.93, 5.87, 28.98], [3.22, 0.04, 28.74], [1.39, 3.57, 29.46], [4.78, 1.55, 30.71], [0.23, 0.07, 30.98], [1.59, 4.57, 30.98], [0.17, 0.11, 52.82], [4.39, 1.87, 52.63], [1.97, 4.31, 52.63], [0.21, 3.09, 51.24], [3.16, 0.12, 51.24], [1.67, 1.59, 49.88], [4.69, 4.59, 49.88], [0.18, 0.12, 48.32], [3.18, 3.09, 48.32], [4.65, 1.61, 46.73], [1.71, 4.58, 46.73], [0.21, 3.09, 45.42], [3.15, 0.12, 45.42], [1.68, 1.61, 44.09], [4.68, 4.58, 44.09], [0.18, 0.12, 42.52], [3.18, 3.09, 42.52], [4.65, 1.61, 40.94], [1.71, 4.58, 40.94], [0.21, 3.09, 39.62], [3.15, 0.12, 39.62], [1.68, 1.61, 38.29], [4.68, 4.58, 38.29], [0.18, 0.12, 36.73], [3.18, 3.09, 36.73], [4.64, 1.63, 35.15], [1.72, 4.56, 35.17], [0.22, 3.12, 33.82], [3.12, 0.12, 33.85], [1.55, 1.48, 32.55], [4.8, 4.75, 32.58], [3.36, 2.96, 31.52]], "relaxed_positions_A": [[2.83, 0.41, 7.66], [1.44, 1.31, 8.13], [0.04, 2.35, 8.04], [3.92, 0.04, 9.13], [1.47, 4.22, 9.97], [1.56, 1.57, 10.06], [5.91, 2.98, 9.84], [2.87, 3.0, 10.26], [4.35, 1.67, 10.16], [4.39, 4.32, 10.03], [1.52, 5.82, 11.1], [3.14, 3.01, 12.13], [5.79, 2.98, 11.95], [4.52, 4.46, 12.11], [4.48, 1.5, 12.11], [5.84, 5.94, 12.18], [3.18, 5.94, 12.19], [1.43, 2.97, 13.13], [4.47, 1.36, 14.07], [4.5, 4.58, 14.07], [3.02, 5.95, 14.16], [0.05, 5.95, 14.16], [1.53, 4.58, 14.24], [1.49, 1.36, 14.24], [4.49, 2.97, 15.21], [0.12, 0.0, 16.17], [2.9, 5.94, 16.17], [1.5, 1.49, 16.25], [1.52, 4.46, 16.25], [2.88, 2.97, 16.34], [0.15, 2.98, 16.34], [4.51, 5.95, 17.3], [1.52, 4.34, 18.26], [1.5, 1.61, 18.26], [0.03, 2.97, 18.35], [3.0, 2.97, 18.35], [4.48, 1.61, 18.43], [4.49, 4.34, 18.43], [1.54, 5.95, 19.39], [3.12, 2.98, 20.36], [5.85, 2.97, 20.36], [4.5, 4.46, 20.44], [4.47, 1.49, 20.44], [5.87, 5.94, 20.52], [3.1, 0.0, 20.52], [1.51, 2.97, 21.49], [4.47, 1.36, 22.45], [4.5, 4.58, 22.45], [3.02, 5.95, 22.53], [0.05, 5.95, 22.53], [1.53, 4.58, 22.62], [1.49, 1.36, 22.62], [4.49, 2.97, 23.58], [0.12, 0.0, 24.54], [2.9, 5.94, 24.54], [1.5, 1.49, 24.63], [1.52, 4.46, 24.63], [2.88, 2.97, 24.71], [0.15, 2.98, 24.71], [4.45, 0.06, 25.64], [1.53, 4.33, 26.66], [1.51, 1.62, 26.64], [5.95, 2.94, 26.68], [3.02, 2.95, 26.71], [4.47, 1.64, 26.8], [4.47, 4.36, 26.7], [1.52, 0.03, 27.76], [3.15, 3.07, 28.83], [5.76, 3.03, 28.63], [4.46, 4.62, 28.6], [4.46, 1.46, 28.98], [5.95, 5.87, 28.98], [3.18, 0.05, 28.76], [1.37, 3.54, 29.49], [4.77, 1.52, 30.81], [0.29, 0.04, 30.98], [1.62, 4.6, 30.98], [0.19, 0.11, 52.87], [4.4, 1.88, 52.69], [1.98, 4.32, 52.69], [0.22, 3.09, 51.29], [3.17, 0.12, 51.29], [1.69, 1.6, 49.94], [4.71, 4.59, 49.94], [0.2, 0.12, 48.37], [3.2, 3.1, 48.37], [4.67, 1.61, 46.79], [1.72, 4.58, 46.79], [0.22, 3.1, 45.47], [3.17, 0.12, 45.47], [1.69, 1.61, 44.14], [4.69, 4.59, 44.14], [0.2, 0.12, 42.58], [3.2, 3.1, 42.58], [4.67, 1.61, 40.99], [1.72, 4.58, 40.99], [0.22, 3.1, 39.68], [3.17, 0.12, 39.68], [1.69, 1.61, 38.35], [4.69, 4.59, 38.35], [0.2, 0.12, 36.78], [3.2, 3.1, 36.78], [4.66, 1.62, 35.2], [1.73, 4.57, 35.22], [0.23, 3.11, 33.88], [3.14, 0.13, 33.89], [1.56, 1.49, 32.58], [4.84, 4.76, 32.62], [3.35, 3.0, 31.56]], "largest_force_eV_per_A": 0.053}, "notes_on_the_results": {"known_limit": "Our DFT code often warns that a k-mesh, which is shifted off Γ, lacks the crystal's symmetry. For 107 bulk crystals with that warning, the HSE06 gaps were within 0.1 eV of VASP's. Its effect on the slabs is untested. ", "warnings": ["ZnFe₂O₄'s bare levels, and so the dipole, are those of its partly filled plane, and may be far from a real surface's. So may the line-up, where the crystals hardly bond.", "AlInAs₂'s bare levels, and so the dipole, are those of its partly filled plane, and may be far from a real surface's. So may the line-up, where the crystals hardly bond.", "In r²SCAN's narrower gaps the two crystals' bands overlap, so charge that passes between them may make the offsets too small.", "Alone, the slab of AlInAs₂ has rearranged, moving an atom of In by 1.2 Å. Its bare levels are that slab's, and the work is measured against it."]}, "run_times": ["structure search with the learned potential PET-MAD and D3 (109 atoms): 349 s on 16 vCPUs (AMD EPYC).", "r²SCAN+rVV10 potentials and edges of a bulk crystal in our DFT code, 2 runs (4 to 14 atoms): 4 to 14 s each on 16 vCPUs (AMD EPYC).", "HSE06 band edges of a bulk crystal in our DFT code, 2 runs (4 to 14 atoms): 7 to 39 s each on 16 vCPUs (AMD EPYC, Intel Xeon).", "r²SCAN+rVV10 relaxation of a slab in our DFT code, 6 runs (32 to 109 atoms): 98 to 1,605 s each on 16 vCPUs (AMD EPYC, Intel Xeon).", "r²SCAN+rVV10 single point of a slab in our DFT code, 5 runs (32 to 109 atoms): 21 to 386 s each on 16 vCPUs (Intel Xeon)."]}